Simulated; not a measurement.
{"property": "segregation of a dopant, solute or vacancy to a planar fault", "host": "AlSb", "host_structure": "zinc-blende", "fault": "intrinsic stacking fault on (1 1 1)", "guest": "Sn on a site of Al, at a charge of +1", "series": ["Guests on sites of Al at the intrinsic stacking fault on (1 1 1) in zinc-blende AlSb"], "definition": "A segregation energy is that of the cell with the guest at a site, less that with it at the reference, 13.8 Å from the fault's middle. A negative one means that the fault binds the guest. The cell has a uniform background of opposite charge, and no free carriers. The record is for this charge alone, which needn't be the stable one. The fault is polar: in r²SCAN an electron's potential energy steps by +0.005 eV across it, as the height rises towards the cation face. So a positive guest lies 0.005 eV higher anywhere below the fault, until free carriers screen the step. Its energies are shifted to count from the crystal on the other side, with the repeated cell's own field taken out. Every method takes r²SCAN's step, so they agree more than they otherwise would. ", "method": "r²SCAN in VASP 6.6.1, with plane waves and PAW, in a fixed periodic cell of 192 sites, in which the faults lie 29 Å apart and the guest 15.1 Å from its images. The learned potential PET-MAD, which knows no charge, relaxed 20 starts, with the guest or its neighbours pushed off each site. r²SCAN relaxed every atom, from each ideal site, shaken and without symmetry. It took the PAW files Sb_GW, Al and Sn_d, and our own optimiser moved the atoms. Any Bader charges are critic2's, on VASP's grid, and any moments are within the PAW spheres. The plane waves had a cutoff of 350 eV, with Gaussian smearing of 0.01 eV, and energies are taken to zero width. The k-mesh was 2×2×1, shifted off Γ. Each final structure was run with and without spin, unless it had closed shells and a gap of over 0.4 eV, and the lower state kept. HSE06 and PBEsol repeated the main sites as single points on r²SCAN's structures, at 350 and 350 eV. The structures were scaled by 0.998 for PBEsol, which brings the pure host to that functional's own volume. HSE06 began from r²SCAN's spin, at the one k-point (¼, ¼, ¼) and with a coarser grid for the orbitals, and its energies add r²SCAN's change from those to its own mesh and grid. There is no spin–orbit coupling, and no vibration or temperature. Neighbours are listed out to 3.26 Å, or to 1.22 times the nearest one's distance if that is more. The clean fault's and the perfect crystal's values are from smaller cells, with their own meshes and cutoffs. VASP's warning BRMIX is harmless where it comes from starting a charged cell with neutral atoms' densities.", "known_errors": "No segregation energy has been checked against a measurement. Wider or longer cells moved ten guests' energies by 0.003 eV (3%) on average, and at most by 0.019. A search with about three times the starts, and harder shakes, changed one of 32 cases drawn at random by over 0.01 eV: an interstitial H, by 0.08. None of those guests had a lone pair. Any checks and tests that are quoted were made in another program, our DFT code, on like cells. On 33 cases in semiconductors, the two programs' segregation energies differed on average by 0.005 eV (2%) in r²SCAN and 0.004 (2%) in HSE06, and at most by 0.04 of 1.5 eV.", "segregation_energy_on_the_site_nearest_the_fault's_middle_eV": {"r2SCAN": -0.011, "HSE06": -0.004, "PBEsol": -0.004}, "agreement": "A method is within 0.01 of zero, so the sign is unsure. They span 0.007, or 111% of their mean size.", "lowest_site_near_the_fault": {"height_ang": -3.14, "segregation_energy_eV": {"r2SCAN": -0.012, "HSE06": -0.005, "PBEsol": -0.008}}, "sites": [{"height_ang": 0.45, "segregation_energy_eV": {"r2SCAN": -0.011, "HSE06": -0.004, "PBEsol": -0.004}, "r2SCAN": {"without_the_guest": {"stacking": "hexagonal", "neighbours_ang": "3 Sb at 2.679, 1 Sb at 2.688"}, "neighbours_ang": "3 Sb at 2.823, 1 Sb at 2.828", "move_off_the_site_ang": 0.01, "bader_charge_e": 0.4, "gap_on_a_mesh_that_misses_the_band_edges_eV": 1.22}}, {"height_ang": -3.14, "segregation_energy_eV": {"r2SCAN": -0.012, "HSE06": -0.005, "PBEsol": -0.008}, "r2SCAN": {"without_the_guest": {"stacking": "hexagonal", "neighbours_ang": "3 Sb at 2.678, 1 Sb at 2.688"}, "neighbours_ang": "3 Sb at 2.823, 1 Sb at 2.829", "move_off_the_site_ang": 0.0, "bader_charge_e": 0.4, "gap_on_a_mesh_that_misses_the_band_edges_eV": 1.32}}, {"height_ang": 4.03, "segregation_energy_eV": {"r2SCAN": 0.004}, "r2SCAN": {"without_the_guest": {"stacking": "cubic", "neighbours_ang": "4 Sb at 2.676"}, "neighbours_ang": "4 Sb at 2.820", "move_off_the_site_ang": 0.01, "bader_charge_e": 0.4, "gap_on_a_mesh_that_misses_the_band_edges_eV": 1.25}}, {"height_ang": 11.17, "segregation_energy_eV": {"r2SCAN": 0.0}, "r2SCAN": {"without_the_guest": {"stacking": "cubic", "neighbours_ang": "4 Sb at 2.676"}, "neighbours_ang": "4 Sb at 2.821", "move_off_the_site_ang": 0.0, "bader_charge_e": 0.4, "gap_on_a_mesh_that_misses_the_band_edges_eV": 1.28}}, {"height_ang": -13.85, "role": "the reference", "stands_at_eV": 0.005, "r2SCAN": {"without_the_guest": {"stacking": "cubic", "neighbours_ang": "4 Sb at 2.676"}, "neighbours_ang": "4 Sb at 2.821", "move_off_the_site_ang": 0.0, "bader_charge_e": 0.4, "gap_on_a_mesh_that_misses_the_band_edges_eV": 1.28}}], "clean_fault_r2SCAN": {"energy_mJ_per_m2": 29.4, "expansion_along_the_normal_ang": 0.032, "volume_for_each_site_ang3": 29.55}, "perfect_crystal_r2SCAN": {"space_group": "F-43m (216)", "unstrained_cell_to_which_the_indices_refer": {"a_ang": 6.181, "b_ang": 6.181, "c_ang": 6.181, "alpha": 90.0, "beta": 90.0, "gamma": 90.0}, "bulk_modulus_at_fixed_shape_and_sites_GPa": 56, "unstrained_gap_on_its_own_denser_mesh_eV": 1.49}, "structures_r2SCAN": {"about": "The atoms are those nearest the guest, in Å from it, with z along the fault's normal.", "cell_ang": [[13.112, -7.57, 0.0], [0.0, 15.14, 0.0], [0.0, 0.0, 28.58]], "at_a_height_of_0.45_ang": ["Sn 0.000 0.000 0.000", "Sb -2.301 -1.327 -0.954", "Sb 0.000 2.657 -0.954", "Sb 2.301 -1.328 -0.955", "Sb -0.001 0.001 2.828", "Al 2.187 -3.837 0.010", "Al 2.228 3.814 0.010", "Al 4.417 0.024 0.010", "Al -2.189 -3.836 0.011", "Al -2.229 3.813 0.011", "Al -4.418 0.024 0.011", "Al 2.231 -1.287 3.599", "Al -2.231 -1.287 3.599", "Al 0.000 2.577 3.599", "Al -2.196 -1.267 -3.654", "Al 0.000 2.536 -3.654", "Al 2.196 -1.267 -3.655", "Sb 0.000 0.001 -4.498"], "at_the_reference": ["Sn 0.000 0.000 0.000", "Sb 0.001 0.000 2.820", "Sb -2.302 1.328 -0.944", "Sb 2.301 1.328 -0.946", "Sb 0.000 -2.658 -0.946", "Al 2.186 3.836 0.018", "Al 4.416 -0.024 0.019", "Al -2.229 -3.811 0.018", "Al 2.228 -3.813 0.018", "Al -4.418 -0.023 0.018", "Al -2.189 3.837 0.017", "Al -2.230 -1.287 3.596", "Al -0.001 2.575 3.597", "Al 2.230 -1.288 3.597", "Al -2.189 1.263 -3.631", "Al 2.187 1.263 -3.633", "Al -0.001 -2.527 -3.634"]}, "run_times": ["r²SCAN relaxation of the perfect crystal, in VASP (2 atoms): 139 s on 16 vCPUs (AMD EPYC).", "r²SCAN relaxation of a fault, with single points of it and of the perfect crystal, in VASP, 2 runs (16 to 28 atoms): 606 to 911 s each on 32 vCPUs (AMD EPYC, Intel Xeon).", "a search of a guest's sites and forms on the learned potential PET-MAD (192 atoms): 130 s on 16 vCPUs (AMD EPYC).", "r²SCAN runs of the wide cell without a guest, in VASP, 2 runs (192 atoms): 1,085 to 4,555 s each on 32 vCPUs (AMD EPYC, Intel Xeon).", "r²SCAN relaxation and single point of a guest at one site, in VASP, 5 runs (192 atoms): 1,867 to 2,766 s each on 32 vCPUs (AMD EPYC, Intel Xeon).", "HSE06 single points on r²SCAN's structures, in VASP, 3 runs (192 atoms): 2,205 to 3,504 s each on 32 vCPUs (AMD EPYC, Intel Xeon).", "PBEsol search for the perfect crystal's volume, in VASP (2 atoms): 26 s on 16 vCPUs (AMD EPYC).", "PBEsol single points on r²SCAN's structures, in VASP, 3 runs (192 atoms): 374 to 512 s each on 32 vCPUs (AMD EPYC, Intel Xeon)."]}